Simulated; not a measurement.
{"material": "Pnnm CrB₄(101) on Pm-3m SrMnO₃(100)", "family": "metals on semiconductors and insulators", "design": {"substrate": "SrMnO3", "film": "CrB4", "fit": 1}, "method": "One abrupt interface between two stoichiometric slabs in vacuum, at 0 K, with the film strained to the substrate. Indices are on the axes of each space group's standard setting. Each crystal was relaxed beforehand in r²SCAN+rVV10 in VASP. The learned potential PET-MAD ranked its faces and endings, and with D3 chose the arrangement, and but for magnetic metals and some other magnets set the film's thinning and inner displacements and each slab's far face, which DFT holds as they are. r²SCAN+rVV10 in our DFT code (PAW, 480 eV, dipole correction) relaxed up to 6 Å on each side of the interface, and the same atoms of each slab alone, for up to three pairs of endings. The values are those of the pair with the highest work of separation less the cost of its two cuts, which is the potential's less what the bare slabs gain in DFT. Band edges are those of the unstrained bulk crystals in HSE06, plus any spin–orbit shift from r²SCAN in VASP, lined up by the atoms' potentials in each slab's middle, and followed to the interface along any field there.", "check_against_measurements": {"summary": "The barriers were compared with published measurements on 249 pairs, whatever face was measured and with a pair's two barriers related by its measured gap, and were 0.45 eV off for electrons and 0.53 for holes (root mean square), with the largest misses on wide gaps. Their differences between two substrates under one metal beat predicting none, though for electrons only narrowly without the gaps of over 5 eV, but those between two metals on one substrate didn't: they were 0.44 eV off against 0.38, though 70% of those measured at 0.2 eV or more had the right sign. The works were compared with those of 62 pairs, mostly from liquid drops on ceramics or glass and then raised by 28% (the median by which the solid metals' calculated surface energies exceed their liquids' measured surface tensions), and were 0.76 J/m² too high on average, most of all on nitrides, SiC and diamond, and their differences were worse than predicting none (1.04 against 0.54 J/m²). The dipole is unchecked. Where two metals' barriers were calculated to differ by 0.65 eV or more, the measured difference was typically a third of that, so a ranking of metals is the calculation's, and may not hold in real contacts. The 25 electron barriers that were calculated at 0.6 eV or less, with 1.5 eV or more for holes, were 0.5 eV too low on average. About a fifth of the library was added after this comparison: most of its magnets, ordered alloys and semimetals, every crystal of over 24 atoms, and those with Pr, Nd or a noble gas. Eleven electron barriers with those metals, seven of them Cr's, were then 0.77 eV off, or 0.43 without Cr on BN, which was 2.2 eV too low. Three more were stopped unfinished.", "properties": {"electron barrier": {"bar": "missed, with an error in a change of substrate of 0.63 eV, against a bar of 0.40 and 1.31 for predicting no change", "least_change_taken_as_resolved": "0.65 eV"}, "hole barrier": {"bar": "missed, with an error in a change of substrate of 0.80 eV, against a bar of 0.40 and 1.71 for predicting no change", "least_change_taken_as_resolved": "0.8 eV"}}, "failed": {"a barrier's change between two metals on one substrate": "an error of 0.44 eV, against a bar of 0.40 and 0.38 for predicting no change", "work of separation": "an error in a change of 1.04 J/m², against a bar of 0.45 and 0.54 for predicting no change"}}, "known_limit": "Against measurements of liquid metals on crystals with a gap, this method's works of separation did worse than predicting no change. They are those of ideal, clean faces, and can be many times the measured ones, above all on diamond, SiC and nitrides. Our DFT code often warns that a k-mesh, which is shifted off Γ, lacks the crystal's symmetry. For 107 bulk crystals with that warning, the HSE06 gaps were within 0.1 eV of VASP's. Its effect on the slabs is untested.", "warnings": ["HSE06 can miss a magnet's gap by over 1 eV. It makes those of iron(III)'s and chromium(III)'s oxides too wide, and those of manganese(II)'s compounds too narrow.", "Nothing tests how far the two crystals would react in time, or whether this interface could be grown. Other faces, endings or oxygen contents can give very different values."], "caution": "Some of these results are doubtful; see the notes after them.", "substrate": {"formula": "SrMnO3", "space_group": "Pm-3m", "lattice_lengths_A": [3.789, 3.789, 3.789], "face": "(100)", "cells_in_the_ending": 1, "outer_planes_before_relaxing": "Mn₂O₄, Sr₂O₂ at 1.9 Å", "on_the_relaxed_bare_face": "each element's outermost atom lies at a depth of 0.0 Å for O, 0.1 Å for Mn and 1.8 Å for Sr", "space_group_note": "The group is that without the spins. The cell was relaxed in a magnetic order of lower symmetry.", "hse06_gap_eV": 1.95, "r2scan_rvv10_gap_without_spin_orbit_coupling_eV": 0.97, "spin_orbit_coupling_included": false, "bare_ionisation_energy_eV": 7.88, "bare_electron_affinity_eV": 5.93}, "film": {"formula": "CrB4", "space_group": "Pnnm", "lattice_lengths_A": [4.706, 5.452, 2.845], "face": "(101)", "cells_in_the_ending": 1, "outer_planes_before_relaxing": "B₄, Cr₂ at 0.5 Å, B₄ at 1.0 Å, B₄ at 2.5 Å", "on_the_relaxed_bare_face": "each element's outermost atom lies at a depth of 0.0 Å for B and 0.6 Å for Cr", "note": "The lattice lengths are the unstrained crystal's, and the bare levels the strained film's.", "bare_work_function_eV": 5.37}, "fit": "1 cell of CrB₄(101) on 1 of SrMnO₃(100), with [10-1] along [011], in 28.7 Å² and 110 atoms; the film is strained by −1.7% and −2.6% in the plane and +1.0% along its normal", "values": {"electron_barrier_eV": 0.74, "hole_barrier_eV": 1.21, "work_of_separation_J_per_m2": 3.35, "shortest_distance_across_A": 1.4, "interface_dipole_eV": -1.31}, "standard_errors": {}, "definitions": {"electron_barrier_eV": "The substrate's conduction edge less the Fermi level.", "hole_barrier_eV": "The Fermi level less the substrate's valence edge.", "work_of_separation_J_per_m2": "The energy to part the interface into two relaxed slabs, with the film still strained.", "shortest_distance_across_A": "The shortest distance between an atom of the substrate and one of the film.", "interface_dipole_eV": "How far joining raises the film's levels against the substrate's, from where a common vacuum level puts them."}, "search": ["the learned potential PET-MAD, with D3's dispersion, relaxed 32 placings of 2 pairs of endings, and has a work of separation of 2.97 J/m² for this one", "SrMnO₃ ends, before relaxing and in one cell of its face, in Mn₂O₄, Sr₂O₂ at 1.9 Å", "CrB₄ ends, before relaxing and in one cell of its face, in B₄, Cr₂ at 0.5 Å, B₄ at 1.0 Å, B₄ at 2.5 Å", "the potential has no spin, and was given Ge in place of Mn"], "other_endings": [], "bonding": "shortest distance across 1.40 Å (B–O, the film's atom first); contacts within 1.17 times their covalent radii and 0.7 Å of both atoms' shortest: B–O 7.0 per nm² at 1.40 Å, Cr–Mn 7.0 per nm² at 2.62–2.63 Å", "magnetism": ["bulk SrMnO₃ is antiferromagnetic, with 2.7 µB on Mn, which came lowest from 4 collinear starts in VASP's r²SCAN before it was relaxed, by 11 meV for each magnetic atom; longer and non-collinear orders weren't tried, and the real crystal's may differ", "in our DFT code's spheres, which differ from VASP's, its magnetic atoms nearest the interface have 2.6 µB on Mn, against 2.3 µB on Mn at the bare face; inside the slab they have 2.4 µB on Mn", "SrMnO₃'s cells are counted as magnetic ones, and its slab's moments needn't cancel", "SrMnO₃'s edges leave out spin–orbit coupling", "with spins started as in the bulk, the joined cell has 0.0 µB, and its parts 0.0"], "moments_of_the_structures_atoms_bohr_magnetons": [-0.0, 0.02, -0.0, -0.02, 2.39, -0.0, 0.0, -2.39, 0.0, -0.0, -0.0, -0.01, -0.0, 0.01, 2.39, 0.0, 0.0, -2.39, -0.0, -0.0, 0.0, -0.0, 0.0, 0.0, 2.38, -0.0, -0.0, -2.38, 0.0, 0.0, 0.0, 0.0, -0.0, -0.0, 2.39, 0.0, 0.0, -2.39, -0.0, -0.0, -0.0, 0.01, 0.0, -0.01, 2.35, 0.0, -0.0, -2.35, 0.0, -0.0, 0.0, 0.04, -0.0, -0.04, 2.64, 0.0, -0.0, -2.64, 0.0, -0.0, 0.0, -0.0, -0.0, 0.0, 0.01, -0.01, 0.0, -0.0, 0.0, -0.0, 0.0, -0.0, 0.0, -0.0, 0.0, -0.0, -0.0, 0.0, 0.0, -0.0, -0.0, 0.0, 0.0, -0.0, 0.01, -0.0, -0.0, 0.0, -0.0, 0.0, 0.0, -0.0, -0.0, 0.0, -0.11, 0.12, 0.01, -0.01, 0.01, -0.01, 0.0, -0.0, 0.0, -0.0, 0.74, -0.75, 0.01, -0.01, 0.0, -0.0], "structure": {"cell_A": [[5.358, 0.0, 0.0], [0.0, 5.358, 0.0], [0.0, 0.0, 48.0]], "symbols": "Sr O Sr O Mn O O Mn O O Sr O Sr O Mn O O Mn O O Sr O Sr O Mn O O Mn O O Sr O Sr O Mn O O Mn O O Sr O Sr O Mn O O Mn O O Sr O Sr O Mn O O Mn O O B B B B Cr Cr B B B B B B B B Cr Cr B B B B B B B B Cr Cr B B B B B B B B Cr Cr B B B B B B B B Cr Cr B B B B", "substrate_atoms": 60, "positions_from_the_learned_potential_A": [[2.68, 0.0, 7.35], [0.0, 5.36, 7.22], [0.0, 2.68, 7.35], [2.68, 2.68, 7.22], [0.0, 5.36, 9.09], [1.34, 4.02, 9.13], [1.34, 1.34, 9.13], [2.68, 2.68, 9.09], [4.02, 1.34, 9.13], [4.02, 4.02, 9.13], [5.36, 2.68, 11.04], [2.68, 2.68, 11.02], [2.68, 0.0, 11.04], [5.36, 5.36, 11.02], [2.68, 2.68, 12.92], [4.02, 1.34, 12.92], [4.02, 4.02, 12.92], [0.0, 0.0, 12.92], [1.34, 4.02, 12.92], [1.34, 1.34, 12.92], [2.68, -0.0, 14.82], [0.0, 0.0, 14.82], [-0.0, 2.68, 14.82], [2.68, 2.68, 14.82], [0.0, 0.0, 16.71], [1.34, 4.02, 16.71], [1.34, 1.34, 16.71], [2.68, 2.68, 16.71], [4.02, 1.34, 16.71], [4.02, 4.02, 16.71], [-0.0, 2.68, 18.61], [2.68, 2.68, 18.61], [2.68, -0.0, 18.61], [0.0, 0.0, 18.61], [2.68, 2.68, 20.5], [4.02, 1.34, 20.5], [4.02, 4.02, 20.5], [0.0, 0.0, 20.5], [1.34, 4.02, 20.5], [1.34, 1.34, 20.5], [2.68, -0.0, 22.39], [0.0, 0.0, 22.39], [-0.0, 2.68, 22.39], [2.68, 2.68, 22.39], [0.0, 5.34, 24.3], [1.35, 4.03, 24.23], [1.33, 1.34, 24.35], [2.68, 2.69, 24.3], [4.01, 1.34, 24.35], [4.03, 4.01, 24.23], [0.04, 2.7, 26.13], [2.65, 2.88, 26.23], [2.72, 5.34, 26.13], [5.32, 5.16, 26.22], [2.68, 2.48, 28.14], [4.13, 1.49, 27.78], [3.51, 4.24, 28.38], [5.35, 0.2, 28.14], [0.83, 3.82, 28.38], [1.45, 1.19, 27.78], [4.57, 1.75, 40.78], [1.89, 0.95, 40.78], [4.84, 3.35, 40.59], [2.16, 4.71, 40.59], [0.14, 0.01, 40.25], [2.82, 2.68, 40.25], [0.78, 1.98, 40.06], [3.46, 0.71, 40.07], [1.05, 3.65, 39.87], [3.72, 4.4, 39.87], [3.2, 1.71, 38.49], [0.52, 0.98, 38.49], [3.49, 3.38, 38.31], [0.81, 4.68, 38.31], [4.12, 0.01, 37.9], [1.44, 2.69, 37.9], [4.74, 1.99, 37.52], [2.06, 0.7, 37.52], [5.01, 3.66, 37.35], [2.33, 4.39, 37.35], [1.79, 1.71, 36.06], [4.47, 0.99, 36.06], [2.07, 3.38, 35.87], [4.74, 4.67, 35.88], [2.69, 0.0, 35.48], [0.01, 2.68, 35.48], [3.32, 1.99, 35.09], [0.64, 0.7, 35.09], [3.6, 3.66, 34.91], [0.92, 4.38, 34.9], [0.36, 1.71, 33.6], [3.04, 0.97, 33.6], [0.62, 3.38, 33.43], [3.3, 4.66, 33.43], [1.24, 5.35, 33.06], [3.92, 2.69, 33.06], [1.88, 1.99, 32.65], [4.56, 0.69, 32.65], [2.17, 3.67, 32.44], [4.85, 4.37, 32.43], [4.33, 1.74, 31.12], [1.65, 0.94, 31.11], [4.59, 3.41, 30.89], [1.91, 4.63, 30.9], [5.21, 0.02, 30.7], [2.53, 2.66, 30.7], [0.54, 2.02, 30.44], [3.22, 0.66, 30.44], [0.83, 3.65, 29.81], [3.51, 4.39, 29.81]], "relaxed_positions_A": [[2.68, 0.0, 7.35], [0.0, 5.36, 7.22], [0.0, 2.68, 7.35], [2.68, 2.68, 7.22], [0.0, 5.36, 9.09], [1.34, 4.02, 9.13], [1.34, 1.34, 9.13], [2.68, 2.68, 9.09], [4.02, 1.34, 9.13], [4.02, 4.02, 9.13], [5.36, 2.68, 11.04], [2.68, 2.68, 11.02], [2.68, 0.0, 11.04], [5.36, 5.36, 11.02], [2.68, 2.68, 12.92], [4.02, 1.34, 12.92], [4.02, 4.02, 12.92], [0.0, 0.0, 12.92], [1.34, 4.02, 12.92], [1.34, 1.34, 12.92], [2.68, 0.0, 14.82], [0.0, 0.0, 14.82], [0.0, 2.68, 14.82], [2.68, 2.68, 14.82], [0.0, 0.0, 16.71], [1.34, 4.02, 16.71], [1.34, 1.34, 16.71], [2.68, 2.68, 16.71], [4.02, 1.34, 16.71], [4.02, 4.02, 16.71], [0.0, 2.68, 18.61], [2.68, 2.68, 18.61], [2.68, 0.0, 18.61], [0.0, 0.0, 18.61], [2.68, 2.68, 20.5], [4.02, 1.34, 20.5], [4.02, 4.02, 20.5], [0.0, 0.0, 20.5], [1.34, 4.02, 20.5], [1.34, 1.34, 20.5], [2.68, 0.0, 22.39], [0.0, 0.0, 22.39], [0.0, 2.68, 22.39], [2.68, 2.68, 22.39], [-0.02, 5.34, 24.29], [1.33, 4.03, 24.24], [1.31, 1.35, 24.35], [2.65, 2.7, 24.29], [3.99, 1.33, 24.35], [4.01, 4.01, 24.24], [-0.02, 2.67, 26.11], [2.62, 2.83, 26.17], [2.66, 5.37, 26.11], [5.3, 5.21, 26.17], [2.59, 2.55, 28.13], [4.09, 1.53, 28.0], [3.61, 4.26, 28.41], [5.27, 0.13, 28.12], [0.93, 3.78, 28.41], [1.41, 1.15, 28.0], [4.61, 1.75, 40.83], [1.92, 0.94, 40.82], [4.87, 3.35, 40.64], [2.19, 4.7, 40.64], [0.18, 0.01, 40.3], [2.85, 2.68, 40.3], [0.81, 1.98, 40.11], [3.49, 0.71, 40.11], [1.08, 3.65, 39.92], [3.76, 4.4, 39.92], [3.23, 1.71, 38.54], [0.55, 0.98, 38.54], [3.52, 3.37, 38.35], [0.84, 4.67, 38.36], [4.15, 0.01, 37.95], [1.47, 2.68, 37.95], [4.77, 1.99, 37.57], [2.09, 0.7, 37.57], [5.04, 3.66, 37.4], [2.36, 4.39, 37.39], [1.82, 1.7, 36.1], [4.5, 0.98, 36.11], [2.1, 3.38, 35.92], [4.77, 4.67, 35.92], [2.72, 0.0, 35.53], [0.05, 2.68, 35.53], [3.35, 1.99, 35.14], [0.67, 0.69, 35.14], [3.63, 3.66, 34.95], [0.95, 4.38, 34.95], [0.4, 1.7, 33.64], [3.08, 0.98, 33.64], [0.66, 3.37, 33.47], [3.34, 4.66, 33.47], [1.29, 5.35, 33.11], [3.97, 2.68, 33.11], [1.92, 1.99, 32.7], [4.6, 0.69, 32.7], [2.21, 3.68, 32.48], [4.89, 4.36, 32.48], [4.38, 1.74, 31.12], [1.7, 0.94, 31.13], [4.62, 3.4, 30.91], [1.94, 4.64, 30.91], [5.26, 0.01, 30.75], [2.58, 2.67, 30.75], [0.58, 2.05, 30.47], [3.26, 0.63, 30.47], [0.91, 3.68, 29.81], [3.59, 4.36, 29.81]], "largest_force_eV_per_A": 0.074}, "notes_on_the_results": {"warnings": ["Alone, the slab of SrMnO₃ has states deep in its gap, as a face that isn't fully reconstructed does. Its bare levels, the dipole and the work may therefore be far from a real surface's, and so may the line-up where the crystals hardly bond."]}, "run_times": ["structure search with the learned potential PET-MAD and D3 (110 atoms): 302 s on 16 vCPUs (AMD EPYC).", "r²SCAN+rVV10 potentials and edges of a bulk crystal in our DFT code (10 atoms): 9 s on 16 vCPUs (AMD EPYC).", "HSE06 band edges of a bulk crystal in our DFT code (10 atoms): 10 s on 16 vCPUs (AMD EPYC).", "r²SCAN+rVV10 relaxation of a slab in our DFT code, 2 runs (50 to 110 atoms): 139 to 1,821 s each on 16 vCPUs (Intel Xeon).", "r²SCAN+rVV10 single point of a slab in our DFT code (110 atoms): 4,709 s on 16 vCPUs (Intel Xeon).", "r²SCAN+rVV10 relaxation of a slab in our DFT code (60 atoms): 647 s on 16 vCPUs (Intel Xeon).", "r²SCAN+rVV10 single point of a slab in our DFT code, 2 runs (50 to 60 atoms): 17 to 114 s each on 16 vCPUs (AMD EPYC, Intel Xeon)."]}